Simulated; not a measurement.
{"reaction": "NbCl5 + CH3SH → Nb(CH3S)Cl4 + HCl", "what": "Protolysis in the gas: the CH3S of CH3SH takes the place of Cl on Nb, and that leaves with its H.", "about": "One reaction of two uncharged molecules in the gas. The first is a precursor for atomic layer or chemical vapour deposition, a fragment of one or the product of its earlier exchanges, and the other a co-reactant, etchant, by-product or radical that it may meet. Such reactions run where doses overlap, and are only analogues of those on a surface. The reaction was listed by rule, so the same pair may react faster in another way, and its molecules may never have been made. Each is taken as a monomer, though some, such as BH3 and many of Al's, dimerise. Formulas show which atoms are joined, and no multiple bonds.", "method": {"program": "PySCF 2.15.1, in Gaussian basis sets with density fitting. Elements beyond Kr have scalar-relativistic core potentials, and lighter ones no relativity.", "search": "The learned potential OrbMol-v2 searched each molecule's shapes, conformers and spins. It sought the path from random guesses with the bonds half made, and by drawing the free molecules together, and followed each saddle down on both sides. Isomers of one complex are taken to interconvert freely.", "structures": "The lowest few forms of each molecule and the lowest path's saddles were relaxed in ωB97X-D3(BJ), in def2-TZVP with def2-SVP on C and H. So were that path's intermediates, and the reactants' complex and the deepest one where the potential binds them by over 34 kJ/mol, in one whole spin. That functional also gave the harmonic vibrations (by finite differences), the dipoles, the Mayer bond orders and the Hirshfeld charges, whose free atoms are spherical, spin-restricted Hartree–Fock ones.", "energies": "Single points on those structures in def2-TZVPD, with no counterpoise correction. ωB97M-V is the main method, and each molecule has the spin that is lowest in it. Open shells are unrestricted, and so is a singlet saddle, pair's complex or molecule with a partly filled d shell, where ωB97X-D3(BJ) finds that lower. Those states were tested for stability only in that functional, from which the others start. The d⁰ molecules of Cr, Ru and Os were tested too, unless a doubt says otherwise, but are taken as open shells only where all four functionals prefer that by 8 kJ/mol or more, since exact exchange favours it. Other singlet molecules are restricted and untested. r²SCAN has no exact exchange, and usually puts barriers too low. Spin–orbit coupling is left out, but for the levels of free O, OH and halogen atoms, which are from separate first-order PBE0 runs in our DFT code.", "CCSD(T)": "On restricted Hartree–Fock orbitals with a frozen core, in def2-TZVPP, plus MP2's change on going to def2-QZVPP. It isn't extrapolated to a complete basis. Transition metals' outer s and p shells, and the d shells of Ga to Br and In to I, are correlated in these valence bases with no counterpoise correction, which overbinds their saddles and complexes (by up to 26 kJ/mol, or 39%, in a few tests in MP2).", "thermal_terms": "Ideal gases at 1 bar, of rigid rotors with unscaled harmonic vibrations, each in one conformer. The entropy of modes under about 100 cm⁻¹ is damped by Grimme's formula. All the methods share these terms.", "rates": "Transition-state theory from the free reactants over each saddle, with Eckart's tunnelling. That is in series with their meeting, as hard spheres 5 Å across, and with the products' parting, by detailed balance with such a meeting (or for a single product, with its falling apart at kT/h). They're forward rates, in the limit of high pressure, with any complex in a steady state. An error of 10 kJ/mol changes one eightfold at 300 °C. The shared entropies' error can be tenfold too, and isn't in the spread."}, "known_errors": ["Against measurements on small molecules, ωB97M-V missed three of our five marks. Its reaction enthalpies are off by 7 kJ/mol on average (8%) in 27 cases with no transition metal, which passed, and by 20 (24%) in 14 with one, which missed. Its 16 rates of abstraction are off threefold on average, which passed. Its 12 other rates are off twentyfold, and their changes between like cases by 106%, which missed. The worst are its only two of transition metals: Ti(NMe2)4 with NH3 is ten million times too slow, for no known reason, and Fe(CO)4 with H2, which changes spin, 20,000 times too fast. Its 20 activation energies are off by 7 kJ/mol (42%), which missed. In that order CCSD(T), which lacks that Ti case, is off by 6%, 16%, elevenfold, eightfold and 21%. Four more cases have no calculated rate. Nearly all the rates are of silanes and germanes, and none is of Mo, W, Ru, Rh or Ir, nor of an exchange between centres, a silylation, an addition to an oxo or a transfer of O.", "In 47 random cases with a rate, most of them small, a separate search from other random starts gave one over ten times higher in 1 (2%), by 300,000 times, and over ten times lower in 2.", "DFT refines only the potential's lowest saddle for a stage, unless that fails. "], "molecules": {"NbCl5": {"spin": "singlet", "reacting_bonds": ["Nb–Cl 2.30 Å, order 1.13"], "charges_e": ["Nb +0.74"], "dipole_D": 0.02, "symmetry_number": 6}, "CH3SH": {"spin": "singlet", "reacting_bonds": ["H–S 1.34 Å, order 0.98"], "dipole_D": 1.59, "symmetry_number": 1}, "Nb(CH3S)Cl4": {"spin": "singlet", "reacting_bonds": ["Nb–S 2.33 Å, order 1.29"], "charges_e": ["Nb +0.69"], "dipole_D": 2.29, "symmetry_number": 1}, "HCl": {"spin": "singlet", "reacting_bonds": ["H–Cl 1.28 Å, order 0.99"], "dipole_D": 1.26, "symmetry_number": 1}}, "reaction_enthalpy_at_298_K_kJ_mol": {"ωB97M-V": 10.7, "PW6B95-D3(BJ)": 7.4, "PBE0-D3(BJ)": 6.4, "r²SCAN-D4": 10.6, "CCSD(T)": 2.9, "range": "7.8 kJ/mol, of values near zero", "signs": "agree"}, "of_which_zero_point_kJ_mol": -2.8, "reaction_entropy_at_298_K_J_mol_K": -14.5, "ωB97M-V_reaction_free_energy_at_1_bar_kJ_mol": {"100 °C": 16.2, "200 °C": 17.6, "300 °C": 18.9, "400 °C": 20.1}, "paths": [{"whole_spin": "singlet", "tries": 192, "path": "The lowest found. A lower one may exist.", "stages": [{"saddle_between": "the reactants' complex and the products' complex, by descents in DFT", "imaginary_mode_cm-1": "493i", "enthalpy_over_the_free_reactants_at_298_K_kJ_mol": {"ωB97M-V": 17.6, "PW6B95-D3(BJ)": 9.4, "PBE0-D3(BJ)": 0.5, "r²SCAN-D4": 1.3, "CCSD(T)": 13.0, "range": "17.1 kJ/mol, 205% of their mean size", "signs": "too near zero to tell"}, "of_which_zero_point_kJ_mol": -3.7, "entropy_at_298_K_J_mol_K": -166.4, "parting": ["Nb–Cl 2.72 Å, order 0.51", "H–S 1.74 Å, order 0.33"], "forming": ["Nb–S 2.50 Å, order 0.89", "H–Cl 1.46 Å, order 0.57"], "charge_on_the_first_reactants_atoms_e": -0.03, "structure_Å": "Nb 0.00 0.00 0.00; Cl 1.19 1.65 -1.06; Cl -1.83 0.35 -1.98; Cl 1.56 -0.39 1.56; Cl -1.19 -1.92 0.41; Cl -1.43 1.40 1.07; C 1.67 -0.60 -3.12; H 1.88 -1.32 -3.93; H 1.13 0.26 -3.54; H 2.61 -0.27 -2.67; S 0.66 -1.47 -1.91; H -0.86 -0.69 -2.28"}], "lowest_complexes_found": [{"what": "the reactants' complex", "enthalpy_over_the_free_reactants_at_298_K_kJ_mol": {"ωB97M-V": -67.1, "PW6B95-D3(BJ)": -69.4, "PBE0-D3(BJ)": -69.5, "r²SCAN-D4": -64.6, "range": "4.9 kJ/mol, 7% of their mean size", "signs": "agree"}, "entropy_at_298_K_J_mol_K": -154.9, "parting": ["Nb–Cl 2.32 Å, order 1.08", "H–S 1.34 Å, order 0.94"], "forming": ["Nb–S 2.70 Å, order 0.54", "H–Cl 2.89 Å, order 0.00"], "charge_on_the_first_reactants_atoms_e": -0.23}]}], "rates": {"°C": [100, 200, 300, 400], "log10_rate_constant_cm3_per_molecule_and_s": {"ωB97M-V": [-17.5, -16.8, -16.3, -15.9], "PW6B95-D3(BJ)": [-16.3, -15.9, -15.6, -15.3], "PBE0-D3(BJ)": [-15.2, -15.0, -14.8, -14.6], "r²SCAN-D4": [-15.3, -15.1, -14.9, -14.7], "CCSD(T)": [-16.9, -16.3, -15.9, -15.6], "range": [2.3, 1.8, 1.5, 1.3]}, "ωB97M-V_log10_chance_per_collision": [-8.0, -7.4, -6.9, -6.6], "ωB97M-V_limited_at_300_°C_by": "a saddle", "ωB97M-V_tunnelling_factor_at_the_highest_saddle": [1.2, 1.1, 1.1, 1.1]}, "run_times": ["search over shapes, conformers and spins, with the learned potential OrbMol-v2, 4 runs (2 to 10 atoms): 10 to 31 s each on 4 vCPUs (AMD EPYC).", "ωB97X-D3(BJ) relaxations and vibrations, and single points in four functionals, in PySCF, 2 runs (6 to 10 atoms): 462 to 876 s each on 8 vCPUs (AMD EPYC).", "ωB97X-D3(BJ) relaxations and vibrations, and single points in four functionals, in PySCF, 2 runs (2 to 6 atoms): 8 to 39 s each on 4 vCPUs (AMD EPYC).", "search for a reaction's path, with the learned potential OrbMol-v2, 2 runs (12 atoms): 247 to 390 s each on 16 vCPUs (AMD EPYC).", "ωB97X-D3(BJ) saddle search and vibrations, and single points in four functionals, in PySCF (12 atoms): 2,989 s on 16 vCPUs (AMD EPYC).", "ωB97X-D3(BJ) relaxation of a complex, its vibrations, and single points in four functionals, in PySCF (12 atoms): 680 s on 16 vCPUs (AMD EPYC).", "CCSD(T) in a triple-zeta basis, and MP2 in that and a quadruple-zeta one, in PySCF (12 atoms): 3,765 s on 32 vCPUs (AMD EPYC).", "CCSD(T) in a triple-zeta basis, and MP2 in that and a quadruple-zeta one, in PySCF, 2 runs (6 to 10 atoms): 583 to 2,074 s each on 16 vCPUs (AMD EPYC, Intel Xeon).", "CCSD(T) in a triple-zeta basis, and MP2 in that and a quadruple-zeta one, in PySCF, 2 runs (2 to 6 atoms): 4 to 28 s each on 4 vCPUs (AMD EPYC)."]}